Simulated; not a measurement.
{"formula": "LiRaGaF6", "space_group": "P312", "property": "Bader charges", "method": {"name": "r²SCAN, with Bader's analysis of the density", "program": "our DFT code", "known_error": "In our tests on over 100 crystals, our DFT code's and VASP's mean charges of an element differed by 0.01 e in the median, and by about 0.3 e at most, in perchlorates, where our DFT code's match a calculation with all the electrons."}, "notes": ["A Bader charge is not an oxidation state: in a salt it's usually smaller, and in an alloy it also counts how the atoms share the space.", "Our own script averages the atoms' charges, and gives any maximum of the density on a bond between two like atoms of a non-metal or metalloid to those atoms.", "The values leave out spin–orbit coupling.", "The remaining notes are on the crystal's structure and ground state.", "Nearly all the compounds of Ra from which the hull is built are copies of like elements' compounds, so a missing competing phase is likelier than usual.", "The gap of a halide in r²SCAN is typically 25 to 35% too narrow, by our tests.", "With spin–orbit coupling a gap in r²SCAN is usually too narrow, so it needn't be nearer the real one than the gap without."], "values": {"mean_charges_e": {"Li": 0.92, "Ra": 1.81, "Ga": 2.19, "F": -0.82}, "mean_basin_volumes_Å3": {"Li": 3.0, "Ra": 29.9, "Ga": 6.5, "F": 15.8}}, "structure": {"cell": {"a": 5.251, "c": 5.695}, "sites": [["Li", "1a", 0, 0, 0], ["Ra", "1d", "1/3", "2/3", 0.5], ["Ga", "1e", "2/3", "1/3", 0], ["F", "6l", 0.352, 0.0642, 0.8067]], "relaxed_in": "r²SCAN", "starting_structure": "a guess, made by putting other elements into another crystal's structure, with its cell estimated from like compounds, by learned potentials and a fit to DFT's volumes"}, "ground_state": {"method": "r²SCAN", "program": "our DFT code", "energy_above_hull_meV_per_atom": 23, "magnetic_order": "none"}, "run_times": {"this_property": ["Our DFT code, r²SCAN single point with Bader charges (9 atoms, 7×7×7 k-mesh): 29 s on 4 vCPUs (Intel Xeon)."]}}